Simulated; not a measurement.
{"property": "binding of a point defect to a dislocation", "host": "Au", "host_structure": "fcc", "dislocation": "1/2⟨110⟩ 60° dislocation", "burgers_vector": "1/2⟨110⟩, 2.89 Å long", "line": "⟨110⟩", "glide_plane": "{111}", "defect": "Ni in place of Au", "series": ["Substitutes for Au, and its vacancy, at the 1/2⟨110⟩ 60° dislocation in Au, by defect", "Ni in place of Au at the dislocations of Au, by dislocation", "Substitutional Ni at the 1/2⟨110⟩ 60° dislocation in fcc elements, by host"], "definition": "The defect's energy in the perfect crystal less that at its best place found at the core, each over the same cell without it, so that a positive value means attraction. The defect is defined by the atoms added and removed, and may take any shape.", "cell": "A periodic cell of 630 atoms, 8.7 Å long along the line, has two straight dislocations of opposite sign. Each lies 22 Å from the nearest other, and the cell was strained to cancel its mean normal stresses across the line, which leaves shear stresses of up to 0.6 GPa. Like dislocations repeat every 44 Å on a glide plane, which makes a split or spread core narrower than a lone one. One dislocation takes the defect.", "method": "Plane-wave PAW DFT in our DFT code, at 0 K, with no vibrations or spin–orbit coupling. Every run has a cutoff of 330 eV (the middle of its fade, and below the program's default for many elements), with our DFT code's larger frozen core for Au, and Gaussian smearing of 0.25 eV. PBEsol relaxed the structures, at its own lattice. The values in r²SCAN and RPBE are single points on those, scaled to each one's own volume. Each supercell's energy follows our DFT code's search for lower electronic states, magnetic ones included. The reference is a perfect supercell of 243 atoms with the same length along the line. Forces are under 0.02 eV/Å, with the atoms over 12 Å across the line from the defect held, on a 1×1×2 k-mesh that is shifted by a quarter step. Half-shifted meshes of 2×2×7 and 3×3×7 in the two cells, run from the same moments with no new search, change PBEsol's binding by +0.03 eV, which is added to each method's value. They also decide between places within 0.08 eV.", "search": "At the core the learned potential PET-OMat made 41 relaxations, from unlike sites and from random leaps. DFT relaxed 4 structures: the lowest of those and some sites picked for their strain or bonding. The perfect crystal was searched likewise, with 1 in DFT.", "known_errors": "This kind of calculation narrowly missed its check against measurements. r²SCAN gave 9 of 13 bindings within a factor of 1.5 (median error 18%), while H in Al, N in Fe, O in Ta and Ag in Al were 36 to 70% too weak. Differences between like cases had 13 of 16 signs right, but a median error of 53%, where 50% was allowed. That covers only the hosts Al, Fe, Ni, Cu, Ag, Ta and W. In a test with embedded-atom potentials, this cell bound a vacancy 15% more strongly in Al and 26% more strongly in Cu than a cell over twice as wide. In 5 DFT repeats, a line at least half as long again changed the binding by 0.015 eV (3%) on average. In 11 random cases, a search twice as wide and from another seed changed none by over 0.03 eV (3%). On nine bindings in Al, Cu, Mo and W, eight of them in smaller cells, r²SCAN in VASP differed by 0.012 eV (2%) on average, and by at most 0.035 eV (9%). On 27 in Al, Nb and Ta it differed by 0.029 eV (4%) on average, and most for Fe, whose moments differed too: by 0.12 eV (14%) in Ta, and by 0.23 eV in Nb, where our DFT code found no binding. In 58 tests of r²SCAN, PBEsol and RPBE on small cells, these settings gave forces within 0.5% of those at 600 eV with the default cores.", "binding_energy_eV": {"PBEsol": 0.13, "r²SCAN": 0.12, "RPBE": 0.1}, "agreement": "All find attraction. They span 0.03 eV, or 26% of their mean size.", "by_place": {"about": "PBEsol's binding at each unlike place that it relaxed, on the relaxations' mesh, plus the finer meshes' change of the best place's binding. So the other rows can be 0.1 eV off.", "columns": ["x from the core's middle (Å)", "y", "the clean site's volume (% over the crystal's)", "nearest atoms", "binding (eV)"], "rows": [[-3.4, -0.4, -1.3, "11 Au at 2.66–2.87 Å", 0.13], [-5.8, -0.3, -1.2, "11 Au at 2.66–2.88 Å", 0.12], [-15.5, 0.1, -0.1, "12 Au at 2.77–2.89 Å", 0.01, "between the dislocations"], [-3.3, 2.2, 4.7, "12 Au at 2.73–3.27 Å", -0.2]]}, "structures_in_PBEsol": {"about": "Of the main states. Atoms are given in Å from the guest, with z along the line, and at the core y normal to {111}. The crystal's nearest neighbours are 2.89 Å apart. A Löwdin charge depends on its basis, and suits only a comparison of the two places.", "clean_core": {"atoms_unlike_the_crystal's_by_common_neighbour_analysis_in_2.89_ang_of_line": {"hcp": 7, "other": 5}}, "at_the_core": {"ang_from_the_core's_middle": 3.5, "side": "the extra half-plane's (compressed)", "clean_site's_Voronoi_volume_percent_over_the_crystal's": -1.3, "nearest_atoms": "11 Au at 2.66–2.87 Å", "ang_off_its_site": 0.05, "host_atoms_that_moved_over_0.3_bonds": 0, "Lowdin_charge_e": 0.16, "moment_added_to_the_cell_muB": 0.0, "atoms": ["Ni 0.00 0.00 0.00", "Au 2.28 0.10 1.37", "Au -2.29 0.11 -1.38", "Au 2.29 0.10 -1.42", "Au -2.29 0.10 1.43", "Au 0.15 2.36 -1.38", "Au 0.16 2.36 1.42", "Au 0.72 -2.31 1.34", "Au -1.68 -2.30 -0.04", "Au 0.72 -2.33 -1.50", "Au -0.01 0.02 -2.87", "Au 0.00 0.02 2.87", "Au -2.49 2.52 0.06", "Au 2.84 2.50 0.01", "Au 3.15 -2.33 -0.12", "Au -1.70 -2.36 2.84", "Au -1.70 -2.36 -2.93"]}, "in_the_perfect_crystal": {"nearest_atoms": "12 Au at 2.82–2.84 Å", "ang_off_its_site": 0.0, "host_atoms_that_moved_over_0.3_bonds": 0, "Lowdin_charge_e": 0.17, "moment_added_to_the_cell_muB": 0.0, "atoms": ["Ni 0.00 0.00 0.00", "Au 0.81 -2.30 -1.42", "Au -0.81 2.30 1.42", "Au 0.81 -2.30 1.42", "Au 2.44 0.00 1.42", "Au -2.44 0.00 -1.42", "Au -2.44 0.00 1.41", "Au -1.63 -2.30 0.00", "Au -0.81 2.30 -1.42", "Au 2.44 0.00 -1.42", "Au 1.63 2.31 0.00", "Au 0.00 0.00 2.84", "Au 0.00 0.00 -2.84", "Au 3.33 -2.36 0.00", "Au -3.33 2.36 0.00", "Au -1.67 -2.36 -2.89", "Au -1.67 -2.36 2.89", "Au 1.67 2.36 2.89", "Au 1.67 2.36 -2.89"]}}, "run_times": ["PBEsol relaxation of the host alone in the dipole's cell, with a search for lower electronic states, in our DFT code (630 atoms): 240 s on one H200.", "a search of a defect's sites and shapes, with the learned potential PET-OMat, 2 runs (243 to 630 atoms): 64 to 85 s each on 16 vCPUs (AMD EPYC, Intel Xeon).", "PBEsol relaxation of the defect in the dipole's cell, with a search for lower electronic states, in our DFT code, 4 runs (630 atoms): 183 to 196 s each on one H100.", "PBEsol single point of the host alone in the dipole's cell, on a finer mesh, in our DFT code (630 atoms): 78 s on one H200.", "PBEsol single point of the defect in the dipole's cell, on a finer mesh, in our DFT code, 2 runs (630 atoms): 119 to 121 s each on one H100.", "r²SCAN single point of the defect in the dipole's cell, with a search for lower electronic states, in our DFT code (630 atoms): 390 s on one H100.", "r²SCAN single point of the host alone in the dipole's cell, with a search for lower electronic states, in our DFT code (630 atoms): 214 s on one H100.", "RPBE single point of the defect in the dipole's cell, with a search for lower electronic states, in our DFT code (630 atoms): 194 s on one H100.", "RPBE single point of the host alone in the dipole's cell, with a search for lower electronic states, in our DFT code (630 atoms): 135 s on one H100.", "PBEsol relaxation of the host alone in the perfect supercell, with a search for lower electronic states, in our DFT code (243 atoms): 644 s on 16 vCPUs (AMD EPYC).", "PBEsol relaxation of the defect in the perfect supercell, with a search for lower electronic states, in our DFT code (243 atoms): 31 s on one H100.", "PBEsol single point of the host alone in the perfect supercell, on a finer mesh, in our DFT code (243 atoms): 26 s on one H100.", "PBEsol single point of the defect in the perfect supercell, on a finer mesh, in our DFT code (243 atoms): 29 s on one H100.", "r²SCAN single point of the defect in the perfect supercell, with a search for lower electronic states, in our DFT code (243 atoms): 57 s on one H100.", "r²SCAN single point of the host alone in the perfect supercell, with a search for lower electronic states, in our DFT code (243 atoms): 846 s on 16 vCPUs (AMD EPYC).", "RPBE single point of the defect in the perfect supercell, with a search for lower electronic states, in our DFT code (243 atoms): 29 s on one H100.", "RPBE single point of the host alone in the perfect supercell, with a search for lower electronic states, in our DFT code (243 atoms): 603 s on 16 vCPUs (AMD EPYC)."]}